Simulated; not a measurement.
{"formula": "Zr8Pt3Ag", "space_group": "P4/mmm", "property": "plasma frequency and Fermi velocity", "method": {"name": "r²SCAN", "program": "The DFT code and BoltzTraP2 26.3.1", "known_error": "In our tests on 28 metals, its plasma frequencies missed the measured ones by 13% in the median and were mostly too high, most of all in the magnets Fe and FeSn, at 1.7 and 2.6 times the measured."}, "notes": ["BoltzTraP2 interpolated the bands from 220 irreducible k-points. The sums over the Fermi surface are at 300 K, without spin–orbit coupling. The plasma frequency is Drude's, unscreened. All electrons are taken to have one mean free path λ, which isn't calculated. Correlations that make electrons heavier are left out."], "values": {"plasma_frequency_eV": 4.12, "rms_fermi_velocity_1e5_m_per_s": 5.34, "resistivity_times_mean_free_path_1e-16_ohm_m2": 16.2, "lowest_plasma_frequency_eV": 2.93, "highest_plasma_frequency_eV": 4.61, "resistivity_times_mean_free_path_along_best_axis_1e-16_ohm_m2": 12.8, "resistivity_times_mean_free_path_along_worst_axis_1e-16_ohm_m2": 33.8}, "structure": {"cell": {"a": 3.352, "c": 21.708}, "sites": [["Zr", "2g", 0, 0, 0.1681], ["Zr", "2g", 0, 0, 0.3204], ["Zr", "2h", 0.5, 0.5, 0.0762], ["Zr", "2h", 0.5, 0.5, 0.4138], ["Pt", "1a", 0, 0, 0], ["Pt", "2h", 0.5, 0.5, 0.2446], ["Ag", "1b", 0, 0, 0.5]], "relaxed_in": "r²SCAN", "starting_structure": "a guess, made by putting other elements into another crystal's structure, and relaxing or resizing it with learned potentials"}, "ground_state": {"method": "r²SCAN", "program": "dft", "energy_above_hull_meV_per_atom": 38, "magnetic_order": "none"}, "notes_on_the_results": {"notes": ["The plasma frequency is 4.61 eV in the ab plane and 2.93 along c, with a root mean square of 4.12. On their own k-mesh, these sums have 0.46 states per eV and atom at the Fermi level.", "The resistivity times λ is 12.8 × 10⁻¹⁶ Ω m² in the ab plane and 33.8 along c, with a harmonic mean of 16.2."]}, "run_times": {"this_property": ["r²SCAN single point with band energies, 5 runs (12 atoms, 196 k-points): from 9 s (bands at 56 k-points) to 31 s (bands at 320 k-points) on 16 vCPUs, summing to 1.9 min.", "BoltzTraP2, band interpolation and Boltzmann transport, 3 runs (12 atoms, 10 bands): from 4 s (56 irreducible k-points) to 6 s (220 irreducible k-points) on 4 vCPUs (AMD EPYC), summing to 14 s.", "Together these used 31 vCPU-minutes."]}}